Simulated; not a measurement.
{"material": "amorphous Mg₅₇Si₂₉Al₁₄ oxide", "family": "silicate, aluminate and oxynitride glasses", "design": {"Al": 14, "Mg": 57, "Sr": 0, "La": 0, "Y": 0, "Sc": 0, "Ta": 0, "Ti": 0, "nitrogen": 0}, "nominal_atomic_percent": {"Mg": 24.15, "Si": 12.29, "Al": 5.93, "O": 57.63}, "method": "One small cell of this glass, which a learned potential quenched from the melt. r²SCAN in the DFT code relaxed the atoms without spin, in a cell whose volume the potential had set, and HSE06 was run on the result. A gap lies between a cell's highest filled and lowest empty levels at Γ, so tail and defect states count. The formation energy is from the elements' crystals and O₂ and N₂ molecules, with no correction. The quench is many orders of magnitude faster than any real melt's, and the glass has no hydrogen or pores, so a deposited film may be denser or lighter. This composition may crystallise or unmix when it is really melted.", "check_against_measurements": "None of these values has been checked against measurements.", "atoms_in_the_cell": {"Al": 6, "Mg": 19, "O": 46, "Si": 9}, "shows_crystalline_order": false, "formation_energy_ev_per_atom": -2.949, "r2scan_gap_ev": 3.979, "hse06_gap_ev": 5.059, "relaxation": {"converged": true, "steps": 5, "energy_change_ev": -0.059, "largest_force_left_ev_per_angstrom": 0.054}, "structure_from_the_learned_potential": {"cubic_cell_side_angstrom": 9.844, "positions_angstrom": {"Al": [[9.491, 0.07, 4.657], [9.295, 8.805, 1.917], [7.51, 2.233, 4.325], [6.133, 5.402, 4.696], [0.023, 8.567, 7.43], [2.403, 1.706, 4.942]], "Mg": [[5.827, 3.197, 6.667], [6.771, 8.125, 3.553], [4.202, 6.294, 2.094], [5.421, 1.209, 8.845], [4.872, 3.144, 3.605], [4.969, 5.752, 8.268], [8.437, 4.844, 3.043], [7.92, 6.091, 0.492], [0.422, 2.105, 2.387], [2.28, 4.549, 0.492], [2.229, 8.844, 4.085], [2.696, 5.052, 4.294], [1.025, 6.663, 5.618], [1.908, 1.049, 8.293], [0.548, 5.251, 8.119], [7.794, 0.793, 7.173], [6.999, 8.548, 9.32], [4.374, 7.368, 5.979], [7.649, 6.675, 7.324]], "O": [[3.526, 1.553, 9.375], [7.373, 6.293, 3.917], [4.386, 5.035, 0.423], [9.714, 6.781, 7.157], [4.692, 5.205, 3.696], [3.734, 7.237, 7.847], [1.63, 8.758, 8.377], [0.494, 5.682, 4.009], [9.784, 0.709, 8.25], [0.915, 7.933, 2.514], [8.904, 2.717, 9.802], [4.175, 3.956, 7.373], [7.653, 2.827, 7.352], [8.642, 2.873, 3.189], [5.668, 8.709, 5.188], [7.408, 0.748, 9.241], [6.264, 3.342, 9.306], [5.571, 1.114, 6.745], [8.066, 8.679, 7.514], [2.092, 2.68, 1.457], [1.737, 6.226, 9.32], [3.573, 0.391, 1.897], [9.575, 5.59, 1.577], [4.804, 2.736, 1.578], [3.249, 7.945, 0.568], [1.738, 3.676, 8.596], [8.48, 9.184, 3.422], [8.485, 4.964, 8.679], [5.105, 8.055, 2.341], [5.895, 1.352, 4.111], [8.391, 1.172, 5.391], [6.54, 6.666, 8.98], [1.107, 0.909, 3.965], [2.244, 2.142, 6.647], [0.57, 8.853, 5.704], [6.802, 4.687, 1.603], [5.89, 5.976, 6.344], [2.34, 5.629, 2.227], [6.516, 3.654, 4.853], [5.327, 9.426, 0.027], [1.858, 4.843, 6.286], [2.804, 7.132, 4.826], [9.657, 0.548, 1.136], [8.226, 7.991, 0.883], [3.564, 0.352, 5.002], [3.067, 3.093, 4.218]], "Si": [[0.863, 6.264, 2.528], [8.946, 1.09, 9.604], [2.576, 7.536, 8.948], [4.378, 8.949, 1.202], [3.407, 1.837, 1.12], [7.88, 3.49, 8.778], [2.576, 3.691, 7.194], [5.196, 0.402, 5.278], [5.59, 4.021, 0.814]]}}, "structure_relaxed_by_dft": {"cubic_cell_side_angstrom": 9.844, "positions_angstrom": {"Al": [[9.485, 0.069, 4.661], [9.305, 8.793, 1.912], [7.518, 2.226, 4.324], [6.136, 5.405, 4.692], [0.014, 8.542, 7.408], [2.41, 1.697, 4.939]], "Mg": [[5.844, 3.228, 6.684], [6.771, 8.141, 3.55], [4.2, 6.289, 2.102], [5.442, 1.207, 8.858], [4.876, 3.147, 3.601], [4.965, 5.767, 8.283], [8.447, 4.845, 3.055], [7.923, 6.102, 0.484], [0.421, 2.088, 2.38], [2.28, 4.573, 0.477], [2.203, 8.814, 4.121], [2.699, 5.04, 4.303], [1.015, 6.63, 5.606], [1.896, 1.054, 8.293], [0.546, 5.244, 8.102], [7.819, 0.802, 7.186], [7.001, 8.551, 9.32], [4.369, 7.379, 5.991], [7.637, 6.687, 7.319]], "O": [[3.539, 1.566, 9.361], [7.365, 6.303, 3.904], [4.383, 5.034, 0.408], [9.699, 6.765, 7.138], [4.688, 5.199, 3.704], [3.741, 7.253, 7.856], [1.614, 8.752, 8.355], [0.493, 5.65, 3.994], [9.777, 0.754, 8.261], [0.91, 7.919, 2.537], [8.883, 2.721, 9.841], [4.167, 3.955, 7.369], [7.677, 2.84, 7.356], [8.655, 2.869, 3.189], [5.694, 8.713, 5.208], [7.418, 0.739, 9.239], [6.253, 3.353, 9.28], [5.583, 1.129, 6.749], [8.068, 8.683, 7.512], [2.093, 2.685, 1.452], [1.738, 6.226, 9.295], [3.568, 0.406, 1.886], [9.567, 5.605, 1.573], [4.807, 2.746, 1.575], [3.235, 7.955, 0.564], [1.734, 3.66, 8.61], [8.486, 9.201, 3.409], [8.49, 4.971, 8.699], [5.083, 8.06, 2.347], [5.892, 1.345, 4.113], [8.386, 1.167, 5.396], [6.54, 6.677, 8.98], [1.104, 0.906, 3.964], [2.248, 2.127, 6.645], [0.567, 8.84, 5.69], [6.795, 4.696, 1.597], [5.886, 5.96, 6.347], [2.34, 5.626, 2.223], [6.525, 3.651, 4.843], [5.324, 9.418, 0.031], [1.859, 4.83, 6.303], [2.804, 7.115, 4.84], [9.67, 0.544, 1.133], [8.222, 7.996, 0.88], [3.566, 0.334, 5.016], [3.072, 3.077, 4.206]], "Si": [[0.863, 6.251, 2.524], [8.945, 1.101, 9.618], [2.571, 7.546, 8.939], [4.366, 8.95, 1.199], [3.413, 1.846, 1.105], [7.895, 3.497, 8.79], [2.567, 3.679, 7.209], [5.2, 0.401, 5.286], [5.594, 4.027, 0.801]]}}, "run_times": ["a learned potential's quench at 7 K/ps in LAMMPS, 4 melts to a run, 4 runs (399 to 401 atoms): 4,291 to 7,283 s each on 4 vCPUs (AMD EPYC).", "a learned potential's quench of 6 small cells in LAMMPS (78 atoms): 343 s on 4 vCPUs (AMD EPYC).", "r²SCAN relaxation, 6 runs (78 to 80 atoms): 10 to 43 s each on 16 vCPUs (AMD EPYC).", "r²SCAN single point, 6 runs (78 to 80 atoms): 7 to 17 s each on 16 vCPUs (AMD EPYC).", "HSE06 single point, 6 runs (78 to 80 atoms): 17 to 48 s each on 16 vCPUs (AMD EPYC, Intel Xeon)."]}